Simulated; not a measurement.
{"material": "P-4m2 InGaP₂(100) [zincblende (110)] on I4₁/amd TaBO₄(100)", "family": "junctions of semiconductors and insulators", "design": {"substrate": "TaBO4", "film": "InGaP2", "fit": 1}, "method": "One abrupt interface between two stoichiometric slabs in vacuum, at 0 K, with the film strained to the substrate. Indices are on the axes of each space group's standard setting. Each crystal was relaxed beforehand in r²SCAN+rVV10 in VASP. The learned potential PET-MAD ranked its faces and endings, and with D3 chose the arrangement, and but for magnetic metals and some other magnets set the film's thinning and inner displacements and each slab's far face, which DFT holds as they are. r²SCAN+rVV10 in our DFT code (PAW, 480 eV, dipole correction) relaxed up to 6 Å on each side of the interface, and the same atoms of each slab alone, for up to three pairs of endings. The values are those of the pair with the highest work of separation less the cost of its two cuts, which is the potential's less what the bare slabs gain in DFT. Band edges are those of the unstrained bulk crystals in HSE06, plus any spin–orbit shift from r²SCAN in VASP, lined up by the atoms' potentials in each slab's middle, and followed to the interface along any field there.", "check_against_measurements": {"summary": "The valence offsets were compared with published measurements on 103 pairs, whatever face was measured, and the conduction offsets on 40, many of them derived from measured gaps. They were 0.91 and 0.93 eV off (root mean square). Half of the valence offsets were within 0.38 eV, but 19 missed by over 1 eV, and the worst by 3.9 eV. Sorted afterwards, those with a face that is said to be made neutral by a partly filled plane, or with a warning of a field, did no better than predicting no change, and those with a gap of over 6 eV were about 1.2 eV off. The work and the dipole are unchecked. About a fifth of the library was added after this comparison: most of its magnets, ordered alloys and semimetals, every crystal of over 24 atoms, and those with Pr, Nd or a noble gas.", "properties": {"valence offset": {"bar": "missed, with a mean error in a change of 0.92 eV, against a bar of 0.35 and 1.76 for predicting no change", "least_change_taken_as_resolved": "0.95 eV"}, "conduction offset": {"bar": "missed, with a mean error in a change of 0.70 eV, against a bar of 0.35 and 1.42 for predicting no change", "least_change_taken_as_resolved": "0.95 eV"}}}, "warnings": ["Under this face, InGaP₂'s ordered cell has planes with unlike shares of In and Ga, where a random alloy's are alike. So its bare levels and the values belong to this ordering and ending, and needn't be the alloy's.", "InGaP₂ is a small ordered cell, which stands for a crystal whose mixed atoms are usually disordered. Its gap and band edges may differ from a random one's by a few tenths of an eV.", "Nothing tests how far the two crystals would react in time, or whether this interface could be grown. Other faces, endings or oxygen contents can give very different values."], "substrate": {"formula": "TaBO4", "space_group": "I4_1/amd", "lattice_lengths_A": [6.203, 6.203, 5.486], "face": "(100)", "cells_in_the_ending": 1, "outer_planes_before_relaxing": "O₂, Ta₂B₂O₄ at 1.1 Å, O₂ at 2.2 Å", "on_the_relaxed_bare_face": "each element's outermost atom lies at a depth of 0.0 Å for O, 1.0 Å for B and 1.1 Å for Ta", "hse06_gap_eV": 5.29, "r2scan_rvv10_gap_without_spin_orbit_coupling_eV": 4.11, "spin_orbit_coupling_included": true, "bare_ionisation_energy_eV": 9.02, "bare_electron_affinity_eV": 3.72}, "film": {"formula": "InGaP2", "space_group": "P-4m2", "lattice_lengths_A": [3.985, 3.985, 5.709], "face": "(100)", "cells_in_the_ending": 1, "outer_planes_before_relaxing": "InP, GaP at 2.0 Å", "on_the_relaxed_bare_face": "each element's outermost atom lies at a depth of 0.0 Å for P, 0.5 Å for In and 2.1 Å for Ga", "note": "The lattice lengths are the unstrained crystal's, and the bare levels the strained film's.", "hse06_gap_eV": 1.78, "r2scan_rvv10_gap_without_spin_orbit_coupling_eV": 1.39, "spin_orbit_coupling_included": true, "bare_ionisation_energy_eV": 5.38, "bare_electron_affinity_eV": 3.6}, "fit": "3 cells of InGaP₂(100) on 2 of TaBO₄(100), with [001] along [001], in 68.1 Å² and 216 atoms; the film is strained by +3.8% and −3.9% in the plane and +0.6% along its normal", "values": {"valence_offset_eV": 3.21, "conduction_offset_eV": -0.3, "work_of_separation_J_per_m2": 1.17, "shortest_distance_across_A": 2.15, "interface_dipole_eV": -0.43, "alignment": "straddling (type I), with the lower conduction edge in InGaP₂ and the higher valence edge in InGaP₂"}, "standard_errors": {}, "definitions": {"valence_offset_eV": "The film's valence edge less the substrate's.", "conduction_offset_eV": "The film's conduction edge less the substrate's.", "work_of_separation_J_per_m2": "The energy to part the interface into two relaxed slabs, with the film still strained.", "shortest_distance_across_A": "The shortest distance between an atom of the substrate and one of the film.", "interface_dipole_eV": "How far joining raises the film's levels against the substrate's, from where a common vacuum level puts them."}, "search": ["the learned potential PET-MAD, with D3's dispersion, relaxed 32 placings of 2 pairs of endings, and has a work of separation of 1.11 J/m² for this one", "TaBO₄ ends, before relaxing and in one cell of its face, in O₂, Ta₂B₂O₄ at 1.1 Å, O₂ at 2.2 Å", "InGaP₂ ends, before relaxing and in one cell of its face, in InP, GaP at 2.0 Å", "InGaP₂'s indices are on its ordered cell's axes, and its (100) is the (110) face of its parent zincblende"], "other_endings": ["in the same DFT with InGaP₂ ending in GaP, InP at 2.0 Å, which ranks 0.10 J/m² behind: valence offset +2.93 eV, conduction offset −0.59 eV, dipole −0.31 eV and work of separation 1.07 J/m², with a bare ionisation energy of 5.78 eV for InGaP₂ and Ga–O nearest across (its joined cell's furthest atom, of P, moved 0.25 Å)"], "bonding": "shortest distance across 2.15 Å (In–O, the film's atom first); contacts within 1.17 times their covalent radii and 0.7 Å of both atoms' shortest: In–O 4.4 per nm² at 2.15–2.29 Å, P–Ta 4.4 per nm² at 2.73–3.01 Å", "structure": {"cell_A": [[5.486, 0.0, 0.0], [0.0, 12.406, 0.0], [0.0, 0.0, 56.0]], "symbols": "O O Ta Ta B B O O O O O O O O Ta Ta B B O O O O O O O O Ta Ta B B O O O O O O O O Ta Ta B B O O O O O O O O Ta Ta B B O O O O O O O O Ta Ta B B O O O O O O O O Ta Ta B B O O O O O O O O Ta Ta B B O O O O O O O O Ta Ta B B O O O O O O O O Ta Ta B B O O O O O O O O Ta Ta B B O O O O O O O O Ta Ta B B O O O O O O Ga P In P Ga P In P Ga P In P Ga P In P Ga P In P Ga P In P Ga P In P Ga P In P Ga P In P Ga P In P Ga P In P Ga P In P Ga P In P Ga P In P Ga P In P Ga P In P Ga P In P Ga P In P", "substrate_atoms": 144, "positions_from_the_learned_potential_A": [[4.41, 3.1, 7.16], [5.2, 0.0, 7.16], [1.28, 6.2, 8.29], [2.83, 3.1, 8.29], [5.47, 3.1, 8.11], [4.14, 12.4, 8.12], [1.0, 2.02, 8.11], [3.12, 1.08, 8.11], [1.0, 4.18, 8.1], [3.12, 5.12, 8.11], [5.03, 12.41, 9.39], [4.58, 3.1, 9.39], [1.77, 6.2, 10.24], [2.35, 3.1, 10.24], [4.13, 3.1, 11.36], [5.48, 12.41, 11.36], [2.74, 12.41, 11.36], [1.38, 3.1, 11.36], [3.69, 5.09, 11.37], [0.42, 4.21, 11.37], [3.69, 1.11, 11.37], [0.42, 1.99, 11.37], [2.33, 3.1, 12.47], [1.78, 0.0, 12.47], [4.53, 3.1, 13.35], [5.08, 0.0, 13.35], [1.37, 0.0, 14.46], [2.74, 3.1, 14.46], [0.0, 3.1, 14.46], [4.11, 0.0, 14.46], [0.96, 1.99, 14.46], [3.15, 1.11, 14.46], [0.96, 4.21, 14.46], [3.15, 5.09, 14.46], [5.08, 0.0, 15.57], [4.53, 3.1, 15.57], [1.78, 0.0, 16.45], [2.33, 3.1, 16.45], [4.11, 3.1, 17.56], [0.0, 0.0, 17.56], [2.74, 0.0, 17.56], [1.37, 3.1, 17.56], [3.7, 5.09, 17.56], [0.41, 4.21, 17.56], [3.7, 1.11, 17.56], [0.41, 1.99, 17.56], [2.33, 3.1, 18.67], [1.78, 0.0, 18.67], [4.53, 3.1, 19.55], [5.08, 0.0, 19.55], [1.38, 12.4, 20.63], [2.74, 3.11, 20.64], [5.48, 3.1, 20.66], [4.1, 12.41, 20.62], [0.95, 1.99, 20.67], [3.16, 1.11, 20.64], [0.95, 4.21, 20.67], [3.16, 5.09, 20.66], [5.07, 12.39, 21.74], [4.5, 3.12, 21.78], [1.8, 12.38, 22.6], [2.32, 3.12, 22.64], [4.06, 3.08, 23.76], [0.0, 0.01, 23.64], [2.7, 12.41, 23.77], [1.38, 3.09, 23.76], [3.71, 5.09, 23.82], [0.38, 4.17, 23.86], [3.68, 1.1, 23.72], [0.4, 1.99, 23.67], [2.31, 3.11, 24.88], [1.71, 0.02, 24.8], [4.41, 9.3, 7.16], [5.2, 6.2, 7.16], [1.28, 12.4, 8.29], [2.83, 9.3, 8.29], [5.47, 9.3, 8.11], [4.14, 6.2, 8.12], [1.0, 8.22, 8.11], [3.12, 7.29, 8.11], [1.0, 10.39, 8.1], [3.12, 11.32, 8.11], [5.03, 6.2, 9.39], [4.58, 9.3, 9.39], [1.77, 12.4, 10.24], [2.35, 9.31, 10.24], [4.13, 9.3, 11.36], [5.48, 6.2, 11.36], [2.74, 6.2, 11.36], [1.38, 9.3, 11.36], [3.69, 11.3, 11.37], [0.42, 10.41, 11.37], [3.69, 7.31, 11.37], [0.42, 8.19, 11.37], [2.33, 9.3, 12.47], [1.78, 6.2, 12.47], [4.53, 9.3, 13.35], [5.08, 6.2, 13.35], [1.37, 6.2, 14.46], [2.74, 9.3, 14.46], [0.0, 9.3, 14.46], [4.11, 6.2, 14.46], [0.96, 8.19, 14.46], [3.15, 7.31, 14.46], [0.96, 10.42, 14.46], [3.15, 11.3, 14.46], [5.08, 6.2, 15.57], [4.53, 9.3, 15.57], [1.78, 6.2, 16.45], [2.33, 9.3, 16.45], [4.11, 9.3, 17.56], [0.0, 6.2, 17.56], [2.74, 6.2, 17.56], [1.37, 9.3, 17.56], [3.7, 11.3, 17.56], [0.41, 10.42, 17.56], [3.7, 7.31, 17.56], [0.41, 8.19, 17.56], [2.33, 9.3, 18.67], [1.78, 6.2, 18.67], [4.53, 9.3, 19.55], [5.08, 6.2, 19.55], [1.37, 6.21, 20.67], [2.74, 9.3, 20.66], [5.48, 9.31, 20.67], [4.12, 6.2, 20.67], [0.95, 8.2, 20.68], [3.16, 7.31, 20.67], [0.95, 10.41, 20.67], [3.16, 11.3, 20.63], [5.08, 6.19, 21.79], [4.51, 9.31, 21.79], [1.8, 6.19, 22.66], [2.33, 9.32, 22.66], [4.07, 9.32, 23.8], [0.03, 6.2, 23.8], [2.74, 6.22, 23.81], [1.39, 9.32, 23.78], [3.71, 11.33, 23.82], [0.4, 10.43, 23.72], [3.74, 7.31, 23.82], [0.38, 8.23, 23.84], [2.31, 9.27, 24.89], [1.81, 6.26, 24.89], [3.54, 1.83, 48.17], [2.53, 12.17, 48.84], [1.16, 12.17, 46.67], [5.19, 1.83, 46.5], [3.88, 1.83, 44.51], [2.64, 12.17, 44.58], [1.15, 12.17, 42.54], [5.18, 1.83, 42.53], [3.9, 1.82, 40.53], [2.67, 12.16, 40.53], [1.15, 12.17, 38.53], [5.18, 1.83, 38.52], [3.9, 1.82, 36.52], [2.67, 12.16, 36.52], [1.15, 12.17, 34.52], [5.18, 1.83, 34.51], [3.9, 1.82, 32.51], [2.67, 12.16, 32.51], [1.15, 12.16, 30.51], [5.17, 1.82, 30.51], [3.9, 1.86, 28.49], [2.68, 12.16, 28.51], [0.9, 12.16, 26.77], [5.01, 1.92, 26.44], [3.54, 5.97, 48.17], [2.53, 3.9, 48.84], [1.16, 3.9, 46.67], [5.19, 5.97, 46.5], [3.88, 5.97, 44.51], [2.64, 3.9, 44.58], [1.15, 3.9, 42.54], [5.18, 5.97, 42.53], [3.9, 5.96, 40.53], [2.67, 3.89, 40.53], [1.15, 3.9, 38.53], [5.18, 5.97, 38.52], [3.9, 5.96, 36.52], [2.67, 3.89, 36.52], [1.15, 3.9, 34.52], [5.18, 5.97, 34.51], [3.9, 5.96, 32.51], [2.67, 3.89, 32.51], [1.14, 3.9, 30.5], [5.16, 5.96, 30.51], [3.92, 5.97, 28.44], [2.7, 3.92, 28.53], [1.14, 3.89, 26.6], [5.21, 6.0, 26.51], [3.54, 10.1, 48.17], [2.53, 8.03, 48.84], [1.16, 8.04, 46.67], [5.19, 10.1, 46.5], [3.88, 10.1, 44.51], [2.64, 8.04, 44.58], [1.15, 8.03, 42.54], [5.18, 10.1, 42.53], [3.9, 10.09, 40.53], [2.67, 8.02, 40.53], [1.15, 8.03, 38.53], [5.18, 10.1, 38.52], [3.9, 10.09, 36.52], [2.67, 8.02, 36.52], [1.15, 8.03, 34.52], [5.18, 10.1, 34.51], [3.9, 10.09, 32.51], [2.67, 8.02, 32.51], [1.14, 8.02, 30.49], [5.17, 10.1, 30.51], [3.92, 10.05, 28.47], [2.7, 8.02, 28.51], [1.25, 8.04, 26.49], [5.05, 10.0, 26.44]], "relaxed_positions_A": [[4.41, 3.1, 7.16], [5.2, 0.0, 7.16], [1.28, 6.2, 8.29], [2.83, 3.1, 8.29], [5.47, 3.1, 8.11], [4.14, 12.4, 8.12], [1.0, 2.02, 8.11], [3.12, 1.08, 8.11], [1.0, 4.18, 8.1], [3.12, 5.12, 8.11], [5.03, 12.41, 9.39], [4.58, 3.1, 9.39], [1.77, 6.2, 10.24], [2.35, 3.1, 10.24], [4.13, 3.1, 11.36], [5.48, 12.41, 11.36], [2.74, 12.41, 11.36], [1.38, 3.1, 11.36], [3.69, 5.09, 11.37], [0.42, 4.21, 11.37], [3.69, 1.11, 11.37], [0.42, 1.99, 11.37], [2.33, 3.1, 12.47], [1.78, 0.0, 12.47], [4.53, 3.1, 13.35], [5.08, 0.0, 13.35], [1.37, 0.0, 14.46], [2.74, 3.1, 14.46], [0.0, 3.1, 14.46], [4.11, 0.0, 14.46], [0.96, 1.99, 14.46], [3.15, 1.11, 14.46], [0.96, 4.21, 14.46], [3.15, 5.09, 14.46], [5.08, 0.0, 15.57], [4.53, 3.1, 15.57], [1.78, 0.0, 16.45], [2.33, 3.1, 16.45], [4.11, 3.1, 17.56], [0.0, 0.0, 17.56], [2.74, 0.0, 17.56], [1.37, 3.1, 17.56], [3.7, 5.09, 17.56], [0.41, 4.21, 17.56], [3.7, 1.11, 17.56], [0.41, 1.99, 17.56], [2.33, 3.1, 18.67], [1.78, 0.0, 18.67], [4.53, 3.1, 19.55], [5.08, 0.0, 19.55], [1.38, 12.4, 20.64], [2.74, 3.11, 20.66], [5.48, 3.1, 20.67], [4.1, 12.4, 20.63], [0.95, 1.99, 20.67], [3.16, 1.11, 20.64], [0.95, 4.21, 20.67], [3.15, 5.09, 20.66], [5.08, 12.39, 21.75], [4.5, 3.11, 21.78], [1.8, 12.38, 22.6], [2.32, 3.12, 22.65], [4.05, 3.08, 23.79], [0.0, 0.01, 23.65], [2.71, 12.4, 23.77], [1.37, 3.08, 23.77], [3.71, 5.08, 23.82], [0.37, 4.17, 23.86], [3.69, 1.09, 23.73], [0.39, 1.98, 23.67], [2.3, 3.11, 24.89], [1.7, 0.01, 24.8], [4.41, 9.3, 7.16], [5.2, 6.2, 7.16], [1.28, 12.4, 8.29], [2.83, 9.3, 8.29], [5.47, 9.3, 8.11], [4.14, 6.2, 8.12], [1.0, 8.22, 8.11], [3.12, 7.29, 8.11], [1.0, 10.39, 8.1], [3.12, 11.32, 8.11], [5.03, 6.2, 9.39], [4.58, 9.3, 9.39], [1.77, 12.4, 10.24], [2.35, 9.31, 10.24], [4.13, 9.3, 11.36], [5.48, 6.2, 11.36], [2.74, 6.2, 11.36], [1.38, 9.3, 11.36], [3.69, 11.3, 11.37], [0.42, 10.41, 11.37], [3.69, 7.31, 11.37], [0.42, 8.19, 11.37], [2.33, 9.3, 12.47], [1.78, 6.2, 12.47], [4.53, 9.3, 13.35], [5.08, 6.2, 13.35], [1.37, 6.2, 14.46], [2.74, 9.3, 14.46], [0.0, 9.3, 14.46], [4.11, 6.2, 14.46], [0.96, 8.19, 14.46], [3.15, 7.31, 14.46], [0.96, 10.42, 14.46], [3.15, 11.3, 14.46], [5.08, 6.2, 15.57], [4.53, 9.3, 15.57], [1.78, 6.2, 16.45], [2.33, 9.3, 16.45], [4.11, 9.3, 17.56], [0.0, 6.2, 17.56], [2.74, 6.2, 17.56], [1.37, 9.3, 17.56], [3.7, 11.3, 17.56], [0.41, 10.42, 17.56], [3.7, 7.31, 17.56], [0.41, 8.19, 17.56], [2.33, 9.3, 18.67], [1.78, 6.2, 18.67], [4.53, 9.3, 19.55], [5.08, 6.2, 19.55], [1.37, 6.2, 20.68], [2.74, 9.3, 20.67], [5.48, 9.31, 20.68], [4.12, 6.2, 20.67], [0.95, 8.2, 20.68], [3.16, 7.31, 20.67], [0.96, 10.41, 20.66], [3.16, 11.29, 20.64], [5.08, 6.19, 21.79], [4.51, 9.31, 21.79], [1.79, 6.19, 22.66], [2.33, 9.31, 22.66], [4.07, 9.32, 23.82], [0.04, 6.19, 23.81], [2.74, 6.21, 23.82], [1.38, 9.32, 23.79], [3.71, 11.32, 23.82], [0.4, 10.42, 23.72], [3.74, 7.31, 23.83], [0.38, 8.22, 23.85], [2.31, 9.26, 24.9], [1.8, 6.25, 24.89], [3.51, 1.87, 48.18], [2.5, 12.21, 48.86], [1.14, 12.21, 46.69], [5.16, 1.87, 46.52], [3.86, 1.87, 44.53], [2.61, 12.21, 44.59], [1.12, 12.21, 42.55], [5.15, 1.87, 42.55], [3.87, 1.86, 40.54], [2.64, 12.2, 40.55], [1.12, 12.21, 38.54], [5.15, 1.87, 38.54], [3.87, 1.86, 36.53], [2.64, 12.2, 36.54], [1.12, 12.21, 34.53], [5.15, 1.87, 34.53], [3.87, 1.86, 32.52], [2.64, 12.2, 32.53], [1.13, 12.2, 30.53], [5.14, 1.85, 30.51], [3.87, 1.9, 28.49], [2.65, 12.2, 28.5], [0.86, 12.19, 26.76], [4.98, 1.99, 26.43], [3.51, 6.01, 48.18], [2.5, 3.94, 48.86], [1.14, 3.94, 46.69], [5.16, 6.01, 46.52], [3.86, 6.01, 44.53], [2.61, 3.94, 44.59], [1.12, 3.94, 42.55], [5.15, 6.01, 42.55], [3.87, 6.0, 40.54], [2.64, 3.93, 40.55], [1.12, 3.94, 38.54], [5.15, 6.01, 38.54], [3.87, 6.0, 36.53], [2.64, 3.93, 36.54], [1.12, 3.94, 34.53], [5.15, 6.01, 34.53], [3.87, 6.0, 32.52], [2.64, 3.93, 32.53], [1.11, 3.93, 30.53], [5.14, 6.0, 30.52], [3.9, 6.01, 28.48], [2.69, 3.96, 28.56], [1.14, 3.93, 26.62], [5.18, 6.02, 26.52], [3.51, 10.14, 48.18], [2.5, 8.07, 48.86], [1.14, 8.08, 46.69], [5.16, 10.14, 46.52], [3.86, 10.14, 44.53], [2.61, 8.08, 44.59], [1.12, 8.07, 42.55], [5.15, 10.14, 42.55], [3.87, 10.13, 40.54], [2.64, 8.06, 40.55], [1.12, 8.07, 38.54], [5.15, 10.14, 38.54], [3.87, 10.13, 36.53], [2.64, 8.06, 36.54], [1.12, 8.07, 34.53], [5.15, 10.14, 34.53], [3.87, 10.13, 32.52], [2.64, 8.06, 32.53], [1.11, 8.06, 30.52], [5.14, 10.14, 30.51], [3.88, 10.09, 28.49], [2.68, 8.05, 28.54], [1.23, 8.06, 26.53], [5.02, 10.01, 26.45]], "largest_force_eV_per_A": 0.07}, "run_times": ["structure search with the learned potential PET-MAD and D3 (216 atoms): 699 s on 16 vCPUs (AMD EPYC).", "r²SCAN+rVV10 potentials and edges of a bulk crystal in our DFT code, 2 runs (4 to 12 atoms): 5 to 7 s each on 16 vCPUs (AMD EPYC).", "HSE06 band edges of a bulk crystal in our DFT code, 2 runs (4 to 12 atoms): 8 s each on 16 vCPUs (AMD EPYC).", "r²SCAN+rVV10 relaxation of a slab in our DFT code, 5 runs (72 to 216 atoms): 85 to 1,162 s each on 16 vCPUs (Intel Xeon).", "r²SCAN+rVV10 single point of a slab in our DFT code, 5 runs (72 to 216 atoms): 47 to 280 s each on 16 vCPUs (Intel Xeon)."]}